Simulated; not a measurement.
{"series": "Adsorption of the compounds SiX4 on hydroxylated anatase TiO₂(001), with 4.7 terminal OH per nm², beyond DFT", "what_changes": "the ligands", "about": "These values are gathered from the members' own records, and the series may have further members that aren't given here. A pair of members is compared in the methods that have both. The methods disagree on it if two put it in opposite orders, each by more than any stated margin, and it's otherwise too close to tell if one is within that margin. Signs are counted likewise. A percentage is null where the mean size is within the margin. Agreement between methods doesn't show that they're right.", "quantities": [{"quantity": "adsorption energy, in eV", "methods_and_checks": ["Plane-wave PAW DFT, with one adsorbate in a periodic slab's cell. A learned potential proposed the poses, r²SCAN+rVV10 relaxed the best, and the other functionals took its lowest structure, which they relaxed again on metals and left as it was elsewhere, so another form may be lower in them. Each value is for the lowest structure found in which the adsorbate stays whole, counted from the clean slab and the free adsorbate, and is negative for binding. A member that reacted in every start, or in effect in its lowest structure, is missing. Reactions weren't searched for and no barrier was calculated, so a member with no remark on a lower product may be only metastable too. Members can also differ in their cell, as each one's coverage shows, and unlike surfaces in their slab's thickness and in how fully they're ended. The methods beyond DFT are single points on r²SCAN+rVV10's structures. The RPA takes the whole slab and PBEsol's orbitals, and rSE adds renormalised single excitations. A CCSD(T)-corrected value is RPA+rSE's on the slab, or failing that r²SCAN+rVV10's, plus CCSD(T)'s difference from it on a capped cluster."], "members": [{"member": "SiH4", "note": "0.8 per nm²; no bond to the surface; in r²SCAN+rVV10 its class is unchecked against measurements; in RPA+rSE its class is unchecked against measurements", "RPA+rSE": -0.28, "RPA": -0.2, "r²SCAN+rVV10": -0.26, "rev-vdW-DF2": -0.22, "RPBE-D3": -0.32, "HSE06-D3": -0.35, "ωB97M-V": -0.29}, {"member": "SiCl4", "note": "0.8 per nm²; Cl bonded to the surface's Ti at 2.48 Å, hydrogen-bonded; in r²SCAN+rVV10 its class is unchecked against measurements; in RPA+rSE its class is unchecked against measurements; a value beyond DFT has a doubt", "RPA+rSE": -1.18, "RPA": -0.54, "r²SCAN+rVV10": -0.75, "rev-vdW-DF2": -0.45, "RPBE-D3": -0.19, "HSE06-D3": -0.85, "ωB97M-V": -0.77}], "agreement": {"margin": 0.05, "all methods": {"on_each_member's_sign": {"agree": 2, "disagree": 0}, "on_each_pair's_order": {"agree": 0, "disagree": 1}}, "RPA against RPA+rSE": {"on_each_member's_sign": {"agree": 2, "disagree": 0}, "on_each_pair's_order": {"agree": 1, "disagree": 0}, "mean_difference": 0.36, "mean_absolute_difference_as_percent_of_the_mean_size": 49.3, "mean_absolute_difference_in_changes_between_members_as_percent_of_their_mean_size": 62.2}, "r²SCAN+rVV10 against RPA+rSE": {"on_each_member's_sign": {"agree": 2, "disagree": 0}, "on_each_pair's_order": {"agree": 1, "disagree": 0}, "mean_difference": 0.225, "mean_absolute_difference_as_percent_of_the_mean_size": 30.8, "mean_absolute_difference_in_changes_between_members_as_percent_of_their_mean_size": 45.6}, "rev-vdW-DF2 against RPA+rSE": {"on_each_member's_sign": {"agree": 2, "disagree": 0}, "on_each_pair's_order": {"agree": 1, "disagree": 0}, "mean_difference": 0.395, "mean_absolute_difference_as_percent_of_the_mean_size": 54.1, "mean_absolute_difference_in_changes_between_members_as_percent_of_their_mean_size": 74.4}, "RPBE-D3 against RPA+rSE": {"on_each_member's_sign": {"agree": 2, "disagree": 0}, "on_each_pair's_order": {"agree": 0, "disagree": 1}, "mean_difference": 0.475, "mean_absolute_difference_as_percent_of_the_mean_size": 70.5, "mean_absolute_difference_in_changes_between_members_as_percent_of_their_mean_size": 114.4}, "HSE06-D3 against RPA+rSE": {"on_each_member's_sign": {"agree": 2, "disagree": 0}, "on_each_pair's_order": {"agree": 1, "disagree": 0}, "mean_difference": 0.13, "mean_absolute_difference_as_percent_of_the_mean_size": 27.4, "mean_absolute_difference_in_changes_between_members_as_percent_of_their_mean_size": 44.4}, "ωB97M-V against RPA+rSE": {"on_each_member's_sign": {"agree": 2, "disagree": 0}, "on_each_pair's_order": {"agree": 1, "disagree": 0}, "mean_difference": 0.2, "mean_absolute_difference_as_percent_of_the_mean_size": 28.8, "mean_absolute_difference_in_changes_between_members_as_percent_of_their_mean_size": 46.7}}}]}